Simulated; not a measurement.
{"material": "F-43m SiC(110) on F-43m ScNiBi(110)", "family": "junctions of semiconductors and insulators", "design": {"substrate": "ScNiBi", "film": "SiC", "fit": 1}, "method": "One abrupt interface between two stoichiometric slabs in vacuum, at 0 K, with the film strained to the substrate. Each crystal was relaxed beforehand in r²SCAN+rVV10 in VASP. The learned potential PET-MAD ranked its faces and endings, and with D3 chose the arrangement, and but for a ferromagnet set the film's thinning and inner displacements and each slab's far face, which DFT holds as they are. r²SCAN+rVV10 in our DFT code (PAW, 480 eV, dipole correction) relaxed up to 6 Å on each side of the interface, and the same atoms of each slab alone, for up to three pairs of endings. The values are those of the pair with the highest work of separation less what its two cuts cost in the potential. Band edges are those of the unstrained bulk crystals in HSE06, plus any spin–orbit shift from r²SCAN in VASP, lined up by the atoms' potentials in each slab's middle, and followed to the interface along any field there.", "check_against_measurements": {"summary": "The valence offsets were compared with published measurements on 103 pairs, whatever face was measured, and the conduction offsets on 40, many of them derived from measured gaps. They were 0.91 and 0.93 eV off (root mean square). Half of the valence offsets were within 0.38 eV, but 19 missed by over 1 eV, and the worst by 3.9 eV. Sorted afterwards, those with a face that is said to be made neutral by a partly filled plane, or with a warning of a field, did no better than predicting no change, and those with a gap of over 6 eV were about 1.2 eV off. The work and the dipole are unchecked. About a fifth of the library was added after this comparison: most of its magnets, ordered alloys and semimetals, every crystal of over 24 atoms, and those with Pr, Nd or a noble gas.", "properties": {"valence offset": {"bar": "missed, with a mean error in a change of 0.92 eV, against a bar of 0.35 and 1.76 for predicting no change", "least_change_taken_as_resolved": "0.95 eV"}, "conduction offset": {"bar": "missed, with a mean error in a change of 0.70 eV, against a bar of 0.35 and 1.42 for predicting no change", "least_change_taken_as_resolved": "0.95 eV"}}}, "known_limit": "Our DFT code often warns that a k-mesh, which is shifted off Γ, lacks the crystal's symmetry. For 107 bulk crystals with that warning, the HSE06 gaps were within 0.1 eV of VASP's. Its effect on the slabs is untested.", "warnings": ["Spin–orbit coupling may close or invert ScNiBi's gap, which these edges don't allow for, so they may be out by a few tenths of an eV.", "Nothing tests whether the two crystals would react, or whether this interface could be grown. Other faces, endings or oxygen contents can give very different values."], "substrate": {"formula": "ScNiBi", "space_group": "F-43m", "lattice_lengths_A": [6.195, 6.195, 6.195], "face": "(110)", "cells_in_the_ending": 1, "outer_planes_before_relaxing": "ScNiBi, ScNiBi at 2.2 Å", "hse06_gap_eV": 0.2, "spin_orbit_coupling_included": true, "bare_ionisation_energy_eV": 3.84, "bare_electron_affinity_eV": 3.64}, "film": {"formula": "SiC", "space_group": "F-43m", "lattice_lengths_A": [4.35, 4.35, 4.35], "face": "(110)", "cells_in_the_ending": 1, "outer_planes_before_relaxing": "SiC, SiC at 1.5 Å", "hse06_gap_eV": 2.22, "spin_orbit_coupling_included": false, "bare_ionisation_energy_eV": 6.76, "bare_electron_affinity_eV": 4.54}, "fit": "2 cells of SiC(110) on 1 of ScNiBi(110), with [001] along [1-10], in 27.1 Å² and 81 atoms; the film is strained by +0.7% and +0.7% in the plane and −0.1% along its normal", "values": {"valence_offset_eV": -1.84, "conduction_offset_eV": 0.18, "work_of_separation_J_per_m2": 2.58, "shortest_distance_across_A": 2.02, "interface_dipole_eV": 1.08, "alignment": "straddling (type I), with the lower conduction edge in ScNiBi and the higher valence edge in ScNiBi"}, "standard_errors": {}, "definitions": {"valence_offset_eV": "The film's valence edge less the substrate's.", "conduction_offset_eV": "The film's conduction edge less the substrate's.", "work_of_separation_J_per_m2": "The energy to part the interface into two relaxed slabs, with the film still strained.", "shortest_distance_across_A": "The shortest distance between an atom of the substrate and one of the film.", "interface_dipole_eV": "How far joining raises the film's levels against the substrate's, from where a common vacuum level puts them."}, "search": ["the learned potential PET-MAD, with D3's dispersion, relaxed 32 placings, and has a work of separation of 2.58 J/m² for this one", "ScNiBi ends, before relaxing and in one cell of its face, in ScNiBi, ScNiBi at 2.2 Å", "SiC ends, before relaxing and in one cell of its face, in SiC, SiC at 1.5 Å"], "other_endings": [], "bonding": "shortest distance across 2.02 Å (C–Ni, the film's atom first); contacts within 1.17 times their covalent radii and 0.7 Å of both atoms' shortest: C–Ni 3.7 per nm² at 2.02 Å, C–Sc 3.7 per nm² at 2.30 Å, Si–Ni 7.4 per nm² at 2.33–2.70 Å, Si–Bi 3.7 per nm² at 2.84 Å, Si–Sc 7.4 per nm² at 2.86–2.90 Å", "structure": {"cell_A": [[4.381, 0.0, 0.0], [0.0, 6.195, 0.0], [0.0, 0.0, 56.0]], "symbols": "Sc Ni Bi Sc Ni Bi Sc Ni Bi Sc Ni Bi Sc Ni Bi Sc Ni Bi Sc Ni Bi Sc Ni Bi Sc Ni Bi Sc Ni Bi Sc Ni Bi Si C Si C Si C Si C Si C Si C Si C Si C Si C Si C Si C Si C Si C Si C Si C Si C Si C Si C Si C Si C Si C Si C Si C Si C", "substrate_atoms": 33, "positions_from_the_learned_potential_A": [[4.38, 0.11, 7.88], [2.19, 1.65, 7.95], [0.0, 3.16, 7.57], [2.19, 3.09, 9.89], [0.0, 4.64, 9.94], [2.19, 6.18, 9.97], [0.0, 0.0, 12.14], [2.19, 1.55, 12.14], [0.0, 3.1, 12.13], [2.19, 3.1, 14.31], [0.0, 4.65, 14.31], [2.19, 0.0, 14.31], [4.38, 0.0, 16.5], [2.19, 1.55, 16.5], [0.0, 3.1, 16.5], [2.19, 3.1, 18.69], [4.38, 4.65, 18.69], [2.19, 0.0, 18.69], [0.0, 0.0, 20.88], [2.19, 1.55, 20.88], [4.38, 3.1, 20.88], [2.19, 3.1, 23.07], [0.0, 4.65, 23.07], [2.19, 0.0, 23.07], [0.01, 0.01, 25.28], [2.18, 1.54, 25.26], [4.37, 3.1, 25.23], [2.16, 3.1, 27.36], [0.02, 4.68, 27.39], [2.24, 6.19, 27.52], [0.36, 5.92, 29.92], [2.2, 1.5, 29.77], [4.32, 2.96, 29.41], [0.25, 4.82, 48.2], [3.81, 3.27, 48.43], [2.66, 3.27, 46.97], [1.6, 4.82, 46.94], [0.47, 4.82, 45.37], [3.76, 3.28, 45.39], [2.67, 3.28, 43.86], [1.58, 4.82, 43.85], [0.47, 4.82, 42.32], [3.76, 3.27, 42.32], [2.66, 3.27, 40.79], [1.57, 4.82, 40.79], [0.47, 4.82, 39.25], [3.76, 3.27, 39.25], [2.66, 3.27, 37.71], [1.57, 4.82, 37.71], [0.47, 4.82, 36.18], [3.77, 3.27, 36.18], [2.66, 3.27, 34.66], [1.58, 4.82, 34.65], [0.49, 4.81, 33.11], [3.77, 3.28, 33.11], [2.58, 3.3, 31.65], [1.57, 4.85, 31.58], [0.25, 1.72, 48.2], [3.81, 0.17, 48.43], [2.66, 0.17, 46.97], [1.6, 1.72, 46.94], [0.47, 1.73, 45.37], [3.76, 0.18, 45.39], [2.67, 0.18, 43.86], [1.58, 1.73, 43.85], [0.47, 1.73, 42.32], [3.76, 0.18, 42.32], [2.66, 0.18, 40.79], [1.57, 1.73, 40.79], [0.47, 1.73, 39.25], [3.76, 0.18, 39.25], [2.66, 0.18, 37.71], [1.57, 1.73, 37.71], [0.47, 1.72, 36.18], [3.76, 0.18, 36.18], [2.66, 0.17, 34.66], [1.57, 1.73, 34.64], [0.46, 1.73, 33.1], [3.81, 0.16, 33.13], [2.59, 0.18, 31.71], [1.61, 1.72, 31.68]], "relaxed_positions_A": [[4.38, 0.11, 7.88], [2.19, 1.65, 7.95], [0.0, 3.16, 7.57], [2.19, 3.09, 9.89], [0.0, 4.64, 9.94], [2.19, 6.18, 9.97], [0.0, 0.0, 12.14], [2.19, 1.55, 12.14], [0.0, 3.1, 12.13], [2.19, 3.1, 14.31], [0.0, 4.65, 14.31], [2.19, 0.0, 14.31], [4.38, 0.0, 16.5], [2.19, 1.55, 16.5], [0.0, 3.1, 16.5], [2.19, 3.1, 18.69], [4.38, 4.65, 18.69], [2.19, 0.0, 18.69], [0.0, 0.0, 20.88], [2.19, 1.55, 20.88], [4.38, 3.1, 20.88], [2.19, 3.1, 23.07], [0.0, 4.65, 23.07], [2.19, 0.0, 23.07], [0.01, -0.01, 25.28], [2.19, 1.52, 25.27], [4.37, 3.09, 25.23], [2.16, 3.08, 27.37], [0.02, 4.64, 27.41], [2.23, 6.17, 27.51], [0.36, 5.87, 29.91], [2.16, 1.47, 29.77], [4.31, 2.94, 29.45], [0.25, 4.85, 48.22], [3.81, 3.3, 48.46], [2.66, 3.3, 47.0], [1.6, 4.85, 46.97], [0.47, 4.86, 45.39], [3.76, 3.31, 45.42], [2.66, 3.31, 43.88], [1.57, 4.86, 43.88], [0.47, 4.86, 42.35], [3.76, 3.31, 42.35], [2.66, 3.31, 40.81], [1.57, 4.86, 40.81], [0.47, 4.86, 39.28], [3.76, 3.31, 39.27], [2.66, 3.31, 37.74], [1.57, 4.86, 37.74], [0.47, 4.86, 36.2], [3.76, 3.31, 36.2], [2.66, 3.31, 34.67], [1.57, 4.86, 34.68], [0.49, 4.85, 33.12], [3.76, 3.32, 33.14], [2.59, 3.34, 31.67], [1.56, 4.88, 31.6], [0.25, 1.76, 48.22], [3.81, 0.21, 48.46], [2.66, 0.21, 47.0], [1.6, 1.76, 46.97], [0.47, 1.76, 45.39], [3.76, 0.21, 45.42], [2.66, 0.21, 43.88], [1.57, 1.76, 43.88], [0.47, 1.76, 42.35], [3.76, 0.21, 42.35], [2.66, 0.21, 40.81], [1.57, 1.76, 40.81], [0.47, 1.76, 39.28], [3.76, 0.21, 39.27], [2.66, 0.21, 37.74], [1.57, 1.76, 37.74], [0.47, 1.76, 36.2], [3.76, 0.21, 36.2], [2.66, 0.21, 34.67], [1.57, 1.76, 34.66], [0.45, 1.77, 33.11], [3.8, 0.21, 33.14], [2.58, 0.21, 31.7], [1.61, 1.77, 31.69]], "largest_force_eV_per_A": 0.024}, "run_times": ["structure search with the learned potential PET-MAD and D3 (81 atoms): 205 s on 16 vCPUs (AMD EPYC).", "r²SCAN+rVV10 potentials and edges of a bulk crystal in our DFT code, 2 runs (2 to 3 atoms): 6 to 10 s each on 16 vCPUs (AMD EPYC, Intel Xeon).", "HSE06 band edges of a bulk crystal in our DFT code, 2 runs (2 to 3 atoms): 7 to 8 s each on 16 vCPUs (AMD EPYC, Intel Xeon).", "r²SCAN+rVV10 relaxation of a slab in our DFT code, 3 runs (33 to 81 atoms): 25 to 186 s each on 16 vCPUs (AMD EPYC).", "r²SCAN+rVV10 single point of a slab in our DFT code, 3 runs (33 to 81 atoms): 17 to 84 s each on 16 vCPUs (AMD EPYC)."]}